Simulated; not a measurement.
{"material": "F-43m InAs(100) on Fdd2 Sr₃As₄(110)", "family": "junctions of semiconductors and insulators", "design": {"substrate": "Sr3As4", "film": "InAs", "fit": 1}, "method": "One abrupt interface between two stoichiometric slabs in vacuum, at 0 K, with the film strained to the substrate. Indices are on the axes of each space group's standard setting. Each crystal was relaxed beforehand in r²SCAN+rVV10 in VASP. The learned potential PET-MAD ranked its faces and endings, and with D3 chose the arrangement, and but for magnetic metals and some other magnets set the film's thinning and inner displacements and each slab's far face, which DFT holds as they are. r²SCAN+rVV10 in our DFT code (PAW, 480 eV, dipole correction) relaxed up to 6 Å on each side of the interface, and the same atoms of each slab alone, for up to three pairs of endings. The values are those of the pair with the highest work of separation less the cost of its two cuts, which is the potential's less what the bare slabs gain in DFT. Band edges are those of the unstrained bulk crystals in HSE06, plus any spin–orbit shift from r²SCAN in VASP, lined up by the atoms' potentials in each slab's middle, and followed to the interface along any field there.", "check_against_measurements": {"summary": "The valence offsets were compared with published measurements on 103 pairs, whatever face was measured, and the conduction offsets on 40, many of them derived from measured gaps. They were 0.91 and 0.93 eV off (root mean square). Half of the valence offsets were within 0.38 eV, but 19 missed by over 1 eV, and the worst by 3.9 eV. Sorted afterwards, those with a face that is said to be made neutral by a partly filled plane, or with a warning of a field, did no better than predicting no change, and those with a gap of over 6 eV were about 1.2 eV off. The work and the dipole are unchecked. About a fifth of the library was added after this comparison: most of its magnets, ordered alloys and semimetals, every crystal of over 24 atoms, and those with Pr, Nd or a noble gas.", "properties": {"valence offset": {"bar": "missed, with a mean error in a change of 0.92 eV, against a bar of 0.35 and 1.76 for predicting no change", "least_change_taken_as_resolved": "0.95 eV"}, "conduction offset": {"bar": "missed, with a mean error in a change of 0.70 eV, against a bar of 0.35 and 1.42 for predicting no change", "least_change_taken_as_resolved": "0.95 eV"}}}, "known_limit": "Our DFT code often warns that a k-mesh, which is shifted off Γ, lacks the crystal's symmetry. For 107 bulk crystals with that warning, the HSE06 gaps were within 0.1 eV of VASP's. Its effect on the slabs is untested.", "warnings": ["Nothing tests how far the two crystals would react in time, or whether this interface could be grown. Other faces, endings or oxygen contents can give very different values."], "caution": "Some of these results are doubtful; see the notes after them.", "substrate": {"formula": "Sr3As4", "space_group": "Fdd2", "lattice_lengths_A": [14.872, 17.891, 5.984], "face": "(110)", "cells_in_the_ending": 1, "outer_planes_before_relaxing": "As, Sr₂ at 0.9 Å, As₃ at 1.8 Å, Sr₂ at 2.8 Å (the cut goes through a plane of As₂, and leaves it partly filled, with As)", "on_the_relaxed_bare_face": "each element's outermost atom lies at a depth of 0.0 Å for As and 0.8 Å for Sr", "hse06_gap_eV": 1.13, "r2scan_rvv10_gap_without_spin_orbit_coupling_eV": 0.83, "spin_orbit_coupling_included": true, "bare_ionisation_energy_eV": 4.06, "bare_electron_affinity_eV": 2.93}, "film": {"formula": "InAs", "space_group": "F-43m", "lattice_lengths_A": [6.088, 6.088, 6.088], "face": "(100)", "cells_in_the_ending": 2, "outer_planes_before_relaxing": "As, In₂ at 1.5 Å", "on_the_relaxed_bare_face": "each element's outermost atom lies at a depth of 0.0 Å for As and 0.8 Å for In", "note": "The lattice lengths are the unstrained crystal's, and the bare levels the strained film's.", "hse06_gap_eV": 0.29, "r2scan_rvv10_gap_without_spin_orbit_coupling_eV": 0.12, "spin_orbit_coupling_included": true, "bare_ionisation_energy_eV": 4.78, "bare_electron_affinity_eV": 4.49}, "fit": "4 cells of InAs(100) on 1 of Sr₃As₄(110), with [010] along [001], in 69.6 Å² and 120 atoms; the film is strained by −1.7% and −4.5% in the plane and +3.7% along its normal", "values": {"valence_offset_eV": 0.41, "conduction_offset_eV": -0.43, "work_of_separation_J_per_m2": 1.28, "shortest_distance_across_A": 2.43, "interface_dipole_eV": 1.13, "alignment": "straddling (type I), with the lower conduction edge in InAs and the higher valence edge in InAs"}, "standard_errors": {"work_of_separation_J_per_m2": 0.21, "valence_offset_eV": 0.09, "conduction_offset_eV": 0.09, "interface_dipole_eV": 0.17, "shortest_distance_across_A": 0.03}, "definitions": {"valence_offset_eV": "The film's valence edge less the substrate's.", "conduction_offset_eV": "The film's conduction edge less the substrate's.", "work_of_separation_J_per_m2": "The energy to part the interface into two relaxed slabs, with the film still strained.", "shortest_distance_across_A": "The shortest distance between an atom of the substrate and one of the film.", "interface_dipole_eV": "How far joining raises the film's levels against the substrate's, from where a common vacuum level puts them.", "standard_errors": "Rough allowances for tied endings, a field in a slab, charge in r²SCAN's bands or a semimetal's gap on the k-mesh. They aren't statistical, and leave out the method's own error."}, "search": ["the learned potential PET-MAD, with D3's dispersion, relaxed 32 placings of 2 pairs of endings, and has a work of separation of 1.28 J/m² for this one", "Sr₃As₄ ends, before relaxing and in one cell of its face, in As, Sr₂ at 0.9 Å, As₃ at 1.8 Å, Sr₂ at 2.8 Å (the cut goes through a plane of As₂, and leaves it partly filled, with As)", "InAs(100) is made neutral by a partly filled outer plane, and ends, before relaxing and in 2 cells of its face, in As, In₂ at 1.5 Å"], "other_endings": ["in the same DFT with InAs ending in In, As₂ at 1.5 Å, which ranks 0.04 J/m² behind: valence offset +0.23 eV, conduction offset −0.61 eV, dipole +0.80 eV and work of separation 0.87 J/m², with a bare ionisation energy of 4.63 eV for InAs and As–As nearest across (its joined cell's furthest atom, of As, moved 2.59 Å; less sure, for a rearranged joined cell, a rearranged bare slab and the start of a reaction or of mixing)", "another pair of endings ties with the first, in this ranking or in the potential's alone, so its values could have come first"], "bonding": "shortest distance across 2.43 Å (As–As, the film's atom first); contacts within 1.17 times their covalent radii and 0.7 Å of both atoms' shortest: As–As 1.4 per nm² at 2.43 Å, In–As 2.9 per nm² at 2.80–2.87 Å, As–Sr 7.2 per nm² at 3.07–3.63 Å, In–Sr 5.7 per nm² at 3.46–3.76 Å", "structure": {"cell_A": [[5.984, 0.0, 0.0], [0.0, 11.632, 0.0], [0.0, 0.0, 61.44]], "symbols": "As Sr Sr As As As Sr Sr As As As Sr Sr As As Sr Sr As As As Sr Sr As As As Sr Sr As As Sr Sr As As As Sr Sr As As As Sr Sr As As Sr Sr As As As Sr Sr As As As Sr Sr As As In In As As In In As As In In As As In In As As In In As As In In As As In In As As In In As As In In As As In In As As In In As As In In As As In In As As In In As As In In As As In In As", "substrate_atoms": 56, "positions_from_the_learned_potential_A": [[0.09, 8.87, 6.64], [1.34, 6.18, 7.49], [5.9, 0.09, 7.61], [5.95, 3.26, 8.2], [4.44, 5.22, 8.32], [1.7, 9.26, 8.42], [2.99, 2.77, 9.5], [4.56, 8.39, 9.33], [1.56, 7.59, 10.34], [4.31, 0.03, 10.18], [0.03, 1.85, 10.33], [5.82, 4.96, 11.23], [1.34, 10.7, 11.3], [5.87, 7.98, 12.14], [2.88, 4.15, 12.28], [4.34, 1.41, 13.13], [2.84, 7.19, 13.18], [3.01, 10.29, 14.06], [1.39, 0.53, 14.1], [4.5, 4.54, 14.11], [0.01, 9.51, 15.07], [1.5, 3.69, 15.07], [4.5, 2.84, 16.03], [1.39, 6.85, 16.04], [3.01, 8.72, 16.08], [2.84, 0.19, 16.96], [4.34, 5.97, 17.01], [2.88, 3.23, 17.86], [5.87, 11.03, 18.0], [1.35, 8.29, 18.85], [5.83, 2.43, 18.9], [0.01, 5.54, 19.78], [4.38, 7.41, 19.82], [1.51, 11.42, 19.83], [3.0, 4.75, 20.79], [4.5, 10.57, 20.79], [1.51, 9.72, 21.74], [4.38, 2.1, 21.75], [0.01, 3.97, 21.8], [5.83, 7.07, 22.68], [1.35, 1.22, 22.72], [5.87, 10.11, 23.58], [2.86, 6.26, 23.76], [4.37, 3.57, 24.56], [2.89, 9.3, 24.53], [3.06, 0.77, 25.37], [1.44, 2.65, 25.49], [4.49, 6.71, 25.62], [0.01, 0.08, 26.52], [1.5, 5.72, 26.53], [4.59, 5.06, 27.46], [1.29, 9.0, 27.33], [3.02, 10.89, 27.36], [2.85, 2.29, 28.27], [4.05, 8.06, 28.62], [2.9, 5.19, 29.33], [3.2, 11.19, 54.8], [2.04, 4.24, 52.86], [4.36, 0.69, 52.87], [0.21, 11.19, 51.36], [3.2, 2.47, 51.33], [4.71, 9.72, 49.74], [1.68, 1.02, 49.74], [3.2, 11.19, 48.17], [0.21, 2.47, 48.17], [1.7, 9.74, 46.59], [4.7, 1.02, 46.59], [0.21, 11.19, 45.01], [3.2, 2.47, 45.01], [4.7, 3.92, 43.43], [1.7, 1.02, 43.43], [3.2, 11.19, 41.85], [0.21, 2.47, 41.85], [1.7, 9.74, 40.27], [4.7, 1.02, 40.27], [0.21, 11.19, 38.7], [3.2, 2.47, 38.7], [4.7, 3.92, 37.12], [1.7, 1.02, 37.12], [3.2, 11.19, 35.54], [0.21, 2.47, 35.54], [1.69, 3.95, 33.97], [4.69, 1.04, 34.01], [0.06, 11.0, 32.58], [3.16, 2.47, 32.4], [4.44, 11.18, 30.39], [1.73, 0.6, 31.09], [5.91, 1.77, 29.35], [3.2, 5.37, 54.8], [2.04, 10.06, 52.86], [4.36, 6.5, 52.87], [0.21, 5.38, 51.36], [3.2, 8.28, 51.33], [4.71, 3.91, 49.74], [1.68, 6.84, 49.74], [3.2, 5.38, 48.17], [0.21, 8.29, 48.17], [1.7, 3.92, 46.59], [4.7, 6.83, 46.59], [0.21, 5.38, 45.01], [3.2, 8.29, 45.01], [4.7, 9.74, 43.43], [1.7, 6.83, 43.43], [3.2, 5.38, 41.85], [0.21, 8.29, 41.85], [1.7, 3.92, 40.27], [4.7, 6.83, 40.27], [0.21, 5.38, 38.7], [3.2, 8.29, 38.7], [4.7, 9.74, 37.12], [1.7, 6.83, 37.12], [3.2, 5.38, 35.54], [0.21, 8.29, 35.54], [1.82, 9.61, 33.96], [4.61, 6.9, 33.93], [0.17, 5.38, 32.34], [3.46, 8.5, 32.21], [4.79, 3.78, 30.81], [1.56, 7.16, 31.05], [0.68, 9.37, 29.66]], "relaxed_positions_A": [[0.09, 8.87, 6.64], [1.34, 6.18, 7.49], [5.9, 0.09, 7.61], [5.95, 3.26, 8.2], [4.44, 5.22, 8.32], [1.7, 9.26, 8.42], [2.99, 2.77, 9.5], [4.56, 8.39, 9.33], [1.56, 7.59, 10.34], [4.31, 0.03, 10.18], [0.03, 1.85, 10.33], [5.82, 4.96, 11.23], [1.34, 10.7, 11.3], [5.87, 7.98, 12.14], [2.88, 4.15, 12.28], [4.34, 1.41, 13.13], [2.84, 7.19, 13.18], [3.01, 10.29, 14.06], [1.39, 0.53, 14.1], [4.5, 4.54, 14.11], [0.01, 9.51, 15.07], [1.5, 3.69, 15.07], [4.5, 2.84, 16.03], [1.39, 6.85, 16.04], [3.01, 8.72, 16.08], [2.84, 0.19, 16.96], [4.34, 5.97, 17.01], [2.88, 3.23, 17.86], [5.87, 11.03, 18.0], [1.35, 8.29, 18.85], [5.83, 2.43, 18.9], [0.01, 5.54, 19.78], [4.38, 7.41, 19.82], [1.51, 11.42, 19.83], [3.0, 4.75, 20.79], [4.5, 10.57, 20.79], [1.51, 9.72, 21.74], [4.38, 2.1, 21.75], [0.01, 3.97, 21.8], [5.83, 7.07, 22.68], [1.35, 1.22, 22.72], [5.87, 10.11, 23.58], [2.87, 6.26, 23.74], [4.37, 3.57, 24.56], [2.89, 9.29, 24.54], [3.06, 0.76, 25.36], [1.44, 2.64, 25.5], [4.46, 6.7, 25.62], [-0.0, 0.06, 26.57], [1.5, 5.71, 26.53], [4.58, 5.07, 27.49], [1.25, 8.94, 27.28], [2.97, 10.85, 27.34], [2.87, 2.26, 28.29], [4.01, 8.06, 28.66], [2.86, 5.15, 29.35], [3.22, 11.2, 54.83], [2.06, 4.26, 52.89], [4.39, 0.7, 52.89], [0.23, 11.21, 51.38], [3.22, 2.48, 51.35], [4.74, 9.74, 49.76], [1.7, 1.04, 49.76], [3.22, 11.21, 48.19], [0.23, 2.48, 48.19], [1.73, 9.75, 46.61], [4.72, 1.03, 46.61], [0.23, 11.21, 45.03], [3.22, 2.48, 45.03], [4.72, 3.94, 43.46], [1.73, 1.03, 43.46], [3.22, 11.21, 41.88], [0.23, 2.48, 41.88], [1.73, 9.75, 40.3], [4.72, 1.03, 40.3], [0.23, 11.21, 38.72], [3.22, 2.48, 38.72], [4.72, 3.94, 37.14], [1.73, 1.03, 37.14], [3.22, 11.21, 35.56], [0.23, 2.48, 35.56], [1.7, 3.98, 34.0], [4.74, 1.03, 34.01], [0.09, 10.95, 32.58], [3.18, 2.5, 32.47], [4.42, 11.22, 30.44], [1.76, 0.67, 31.15], [5.92, 1.78, 29.36], [3.22, 5.39, 54.83], [2.06, 10.08, 52.89], [4.39, 6.52, 52.89], [0.23, 5.39, 51.38], [3.22, 8.3, 51.35], [4.74, 3.92, 49.76], [1.7, 6.85, 49.76], [3.22, 5.39, 48.19], [0.23, 8.3, 48.19], [1.73, 3.94, 46.61], [4.72, 6.85, 46.61], [0.23, 5.39, 45.03], [3.22, 8.3, 45.03], [4.72, 9.75, 43.46], [1.73, 6.85, 43.46], [3.22, 5.39, 41.88], [0.23, 8.3, 41.88], [1.73, 3.94, 40.3], [4.72, 6.85, 40.3], [0.23, 5.39, 38.72], [3.22, 8.3, 38.72], [4.72, 9.75, 37.14], [1.73, 6.85, 37.14], [3.22, 5.39, 35.56], [0.23, 8.3, 35.56], [1.86, 9.61, 33.98], [4.64, 6.91, 33.94], [0.19, 5.4, 32.37], [3.49, 8.53, 32.22], [4.8, 3.77, 30.83], [1.63, 7.12, 31.05], [0.69, 9.27, 29.63]], "largest_force_eV_per_A": 0.012}, "notes_on_the_results": {"warnings": ["Sr₃As₄'s bare levels, and so the dipole, are those of its partly filled plane, and may be far from a real surface's. So may the line-up, where the crystals hardly bond.", "The slab of InAs carries a field, by which its levels are put 0.16 eV higher at the interface than in its middle. The values are less sure for that.", "InAs's bare levels, and so the dipole, are those of its partly filled plane, and may be far from a real surface's. So may the line-up, where the crystals hardly bond.", "r²SCAN all but closes InAs's gap, so its edges are less sure.", "The joined cell has rearranged, moving an atom of In in InAs by 1.5 Å, and another search could end elsewhere.", "Alone, the slab of InAs has rearranged, moving an atom of In by 2.1 Å. Its bare levels are that slab's, and the work is measured against it."]}, "run_times": ["structure search with the learned potential PET-MAD and D3 (120 atoms): 186 s on 16 vCPUs (AMD EPYC).", "r²SCAN+rVV10 potentials and edges of a bulk crystal in our DFT code, 2 runs (2 to 14 atoms): 4 to 22 s each on 16 vCPUs (AMD EPYC).", "HSE06 band edges of a bulk crystal in our DFT code, 2 runs (2 to 14 atoms): 6 to 25 s each on 16 vCPUs (AMD EPYC).", "r²SCAN+rVV10 relaxation of a slab in our DFT code, 5 runs (56 to 120 atoms): 77 to 670 s each on 16 vCPUs (AMD EPYC).", "r²SCAN+rVV10 single point of a slab in our DFT code, 5 runs (56 to 120 atoms): 40 to 299 s each on 16 vCPUs (AMD EPYC, Intel Xeon)."]}